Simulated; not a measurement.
{"material": "R-3m Y₂C(10-14) on P-43m Cu₃VS₄(100)", "family": "metals on semiconductors and insulators", "design": {"substrate": "Cu3VS4", "film": "Y2C", "fit": 1}, "method": "One abrupt interface between two stoichiometric slabs in vacuum, at 0 K, with the film strained to the substrate. Indices are on the axes of each space group's standard setting. Each crystal was relaxed beforehand in r²SCAN+rVV10 in VASP. The learned potential PET-MAD ranked its faces and endings, and with D3 chose the arrangement, and but for magnetic metals and some other magnets set the film's thinning and inner displacements and each slab's far face, which DFT holds as they are. r²SCAN+rVV10 in our DFT code (PAW, 480 eV, dipole correction) relaxed up to 6 Å on each side of the interface, and the same atoms of each slab alone, for up to three pairs of endings. The values are those of the pair with the highest work of separation less the cost of its two cuts, which is the potential's less what the bare slabs gain in DFT. Band edges are those of the unstrained bulk crystals in HSE06, plus any spin–orbit shift from r²SCAN in VASP, lined up by the atoms' potentials in each slab's middle, and followed to the interface along any field there.", "check_against_measurements": {"summary": "The barriers were compared with published measurements on 249 pairs, whatever face was measured and with a pair's two barriers related by its measured gap, and were 0.45 eV off for electrons and 0.53 for holes (root mean square), with the largest misses on wide gaps. Their differences between two substrates under one metal beat predicting none, though for electrons only narrowly without the gaps of over 5 eV, but those between two metals on one substrate didn't: they were 0.44 eV off against 0.38, though 70% of those measured at 0.2 eV or more had the right sign. The works were compared with those of 62 pairs, mostly from liquid drops on ceramics or glass and then raised by 28% (the median by which the solid metals' calculated surface energies exceed their liquids' measured surface tensions), and were 0.76 J/m² too high on average, most of all on nitrides, SiC and diamond, and their differences were worse than predicting none (1.04 against 0.54 J/m²). The dipole is unchecked. Where two metals' barriers were calculated to differ by 0.65 eV or more, the measured difference was typically a third of that, so a ranking of metals is the calculation's, and may not hold in real contacts. The 25 electron barriers that were calculated at 0.6 eV or less, with 1.5 eV or more for holes, were 0.5 eV too low on average. About a fifth of the library was added after this comparison: most of its magnets, ordered alloys and semimetals, every crystal of over 24 atoms, and those with Pr, Nd or a noble gas. Eleven electron barriers with those metals, seven of them Cr's, were then 0.77 eV off, or 0.43 without Cr on BN, which was 2.2 eV too low. Three more were stopped unfinished.", "properties": {"electron barrier": {"bar": "missed, with an error in a change of substrate of 0.63 eV, against a bar of 0.40 and 1.31 for predicting no change", "least_change_taken_as_resolved": "0.65 eV"}, "hole barrier": {"bar": "missed, with an error in a change of substrate of 0.80 eV, against a bar of 0.40 and 1.71 for predicting no change", "least_change_taken_as_resolved": "0.8 eV"}}, "failed": {"a barrier's change between two metals on one substrate": "an error of 0.44 eV, against a bar of 0.40 and 0.38 for predicting no change", "work of separation": "an error in a change of 1.04 J/m², against a bar of 0.45 and 0.54 for predicting no change"}}, "warnings": ["Nothing tests how far the two crystals would react in time, or whether this interface could be grown. Other faces, endings or oxygen contents can give very different values."], "caution": "Some of these results are doubtful; see the notes after them.", "substrate": {"formula": "Cu3VS4", "space_group": "P-43m", "lattice_lengths_A": [5.342, 5.342, 5.342], "face": "(100)", "cells_in_the_ending": 2, "outer_planes_before_relaxing": "Cu, S₄ at 1.4 Å, Cu₄V₂ at 2.7 Å", "on_the_relaxed_bare_face": "each element's outermost atom lies at a depth of 0.0 Å for S, 1.2 Å for Cu and 1.3 Å for V", "hse06_gap_eV": 2.0, "r2scan_rvv10_gap_without_spin_orbit_coupling_eV": 1.19, "spin_orbit_coupling_included": true, "bare_ionisation_energy_eV": 6.42, "bare_electron_affinity_eV": 4.42}, "film": {"formula": "Y2C", "space_group": "R-3m", "lattice_lengths_A": [3.61, 3.61, 18.305], "face": "(10-14)", "cells_in_the_ending": 1, "outer_planes_before_relaxing": "Y₂C, Y₂C at 2.7 Å", "on_the_relaxed_bare_face": "each element's outermost atom lies at a depth of 0.0 Å for Y and 0.2 Å for C", "note": "The lattice lengths are the unstrained crystal's, and the bare levels the strained film's.", "bare_work_function_eV": 2.9}, "fit": "2 cells of Y₂C(10-14) on 2 of Cu₃VS₄(100), with [20-2-1] along [011], in 57.1 Å² and 110 atoms; the film is strained by +4.6% and +2.2% in the plane and −5.2% along its normal", "values": {"electron_barrier_eV": 0.51, "hole_barrier_eV": 1.5, "work_of_separation_J_per_m2": 1.62, "shortest_distance_across_A": 2.81, "interface_dipole_eV": -2.03}, "standard_errors": {}, "definitions": {"electron_barrier_eV": "The substrate's conduction edge less the Fermi level.", "hole_barrier_eV": "The Fermi level less the substrate's valence edge.", "work_of_separation_J_per_m2": "The energy to part the interface into two relaxed slabs, with the film still strained.", "shortest_distance_across_A": "The shortest distance between an atom of the substrate and one of the film.", "interface_dipole_eV": "How far joining raises the film's levels against the substrate's, from where a common vacuum level puts them."}, "search": ["the learned potential PET-MAD, with D3's dispersion, relaxed 32 placings, and has a work of separation of 1.85 J/m² for this one", "Cu₃VS₄(100) is made neutral by a partly filled outer plane, and ends, before relaxing and in 2 cells of its face, in Cu, S₄ at 1.4 Å, Cu₄V₂ at 2.7 Å", "Y₂C ends, before relaxing and in one cell of its face, in Y₂C, Y₂C at 2.7 Å"], "other_endings": [], "bonding": "shortest distance across 2.81 Å (Y–S, the film's atom first); contacts within 1.17 times their covalent radii and 0.7 Å of both atoms' shortest: Y–S 14.0 per nm² at 2.81–2.97 Å, Y–Cu 8.8 per nm² at 2.92–3.03 Å, Y–V 3.5 per nm² at 3.42–3.52 Å", "structure": {"cell_A": [[5.342, 5.342, 0.0], [-5.342, 5.342, 0.0], [0.0, 0.0, 50.4]], "symbols": "Cu S S S S Cu Cu V Cu Cu V S S S S Cu Cu S S S S Cu Cu V Cu Cu V S S S S Cu Cu S S S S Cu Cu V Cu Cu V S S S S Cu Cu S S S S Cu Cu V Cu Cu V S S S S Cu Cu S S S S Cu Cu V Cu Cu V S S S S Cu Y C Y Y C Y Y C Y Y C Y Y C Y Y C Y Y C Y Y C Y Y C Y Y C Y", "substrate_atoms": 80, "positions_from_the_learned_potential_A": [[2.66, 2.67, 6.63], [-1.38, 9.3, 7.79], [1.37, 1.37, 7.79], [-1.42, 3.92, 7.77], [1.41, 6.75, 7.77], [0.0, 7.97, 9.06], [2.63, 5.35, 9.06], [-2.67, 8.01, 9.11], [-0.01, 2.7, 9.06], [-2.64, 5.33, 9.06], [2.67, 8.01, 9.01], [1.4, 3.94, 10.35], [-1.41, 6.74, 10.36], [1.4, 9.28, 10.32], [3.94, 6.74, 10.31], [2.67, 2.67, 11.76], [-2.67, 2.67, 11.72], [3.95, 3.95, 13.14], [1.4, 1.4, 13.14], [-1.4, 3.95, 13.14], [1.4, 6.74, 13.14], [-0.0, 8.01, 14.41], [2.67, 5.34, 14.41], [2.67, 2.67, 14.41], [0.0, 2.67, 14.41], [-2.67, 5.34, 14.41], [-2.67, 2.67, 14.41], [1.4, 3.95, 15.68], [-1.4, 6.74, 15.68], [-3.95, 3.95, 15.68], [3.95, 6.74, 15.68], [2.67, 2.67, 17.08], [-2.67, 2.67, 17.08], [3.95, 3.95, 18.48], [1.4, 1.4, 18.48], [-1.4, 3.95, 18.48], [1.4, 6.74, 18.48], [-0.0, 8.01, 19.75], [2.67, 5.34, 19.75], [2.67, 2.67, 19.75], [0.0, 2.67, 19.75], [-2.67, 5.34, 19.75], [-2.67, 2.67, 19.75], [1.4, 3.95, 21.03], [-1.4, 6.74, 21.03], [-3.95, 3.95, 21.03], [3.95, 6.74, 21.03], [2.67, 2.67, 22.42], [-2.67, 2.67, 22.42], [3.95, 3.95, 23.82], [1.4, 1.4, 23.82], [-1.4, 3.95, 23.82], [1.4, 6.74, 23.82], [-0.0, 8.01, 25.09], [2.67, 5.34, 25.09], [2.67, 2.67, 25.09], [0.0, 2.67, 25.09], [-2.67, 5.34, 25.09], [-2.67, 2.67, 25.09], [1.4, 3.95, 26.37], [-1.4, 6.74, 26.37], [-3.95, 3.95, 26.37], [3.95, 6.74, 26.37], [2.68, 2.69, 27.78], [2.66, 8.0, 27.76], [3.9, 3.97, 29.21], [1.4, 1.41, 29.15], [-1.39, 3.95, 29.11], [1.41, 6.71, 29.17], [-0.01, 8.0, 30.34], [2.63, 5.34, 30.55], [2.65, 2.66, 30.46], [0.01, 2.71, 30.37], [-2.64, 5.35, 30.35], [-2.65, 2.68, 30.38], [1.33, 3.89, 31.82], [-1.38, 6.7, 31.75], [-3.96, 3.99, 31.67], [-1.34, 1.45, 31.72], [-2.69, 5.33, 33.13], [-2.37, 8.29, 43.77], [0.04, 8.04, 43.63], [-0.11, 10.56, 43.7], [2.87, 5.52, 41.25], [-5.31, 5.37, 41.33], [-2.78, 5.23, 41.33], [-5.2, 5.46, 38.89], [-2.68, 5.32, 38.89], [-2.84, 7.84, 38.88], [0.08, 2.74, 36.43], [2.56, 2.58, 36.48], [-0.23, 7.78, 36.55], [-2.49, 8.16, 33.98], [2.71, 5.39, 34.33], [5.06, 5.06, 33.68], [0.3, 5.62, 43.77], [2.71, 5.36, 43.63], [2.56, 7.89, 43.7], [0.19, 8.19, 41.25], [-2.64, 2.69, 41.33], [-0.11, 2.55, 41.33], [-2.53, 2.79, 38.89], [-0.01, 2.64, 38.89], [-0.17, 5.17, 38.88], [-2.59, 5.42, 36.35], [-0.08, 5.23, 36.47], [2.45, 5.11, 36.54], [0.19, 5.53, 33.95], [0.02, 8.04, 34.32], [2.41, 7.77, 33.78]], "relaxed_positions_A": [[2.66, 2.67, 6.63], [-1.38, 9.3, 7.79], [1.37, 1.37, 7.79], [-1.42, 3.92, 7.77], [1.41, 6.75, 7.77], [0.0, 7.97, 9.06], [2.63, 5.35, 9.06], [-2.67, 8.01, 9.11], [-0.01, 2.7, 9.06], [-2.64, 5.33, 9.06], [2.67, 8.01, 9.01], [1.4, 3.94, 10.35], [-1.41, 6.74, 10.36], [1.4, 9.28, 10.32], [3.94, 6.74, 10.31], [2.67, 2.67, 11.76], [-2.67, 2.67, 11.72], [3.95, 3.95, 13.14], [1.4, 1.4, 13.14], [-1.4, 3.95, 13.14], [1.4, 6.74, 13.14], [0.0, 8.01, 14.41], [2.67, 5.34, 14.41], [2.67, 2.67, 14.41], [0.0, 2.67, 14.41], [-2.67, 5.34, 14.41], [-2.67, 2.67, 14.41], [1.4, 3.95, 15.68], [-1.4, 6.74, 15.68], [-3.95, 3.95, 15.68], [3.95, 6.74, 15.68], [2.67, 2.67, 17.08], [-2.67, 2.67, 17.08], [3.95, 3.95, 18.48], [1.4, 1.4, 18.48], [-1.4, 3.95, 18.48], [1.4, 6.74, 18.48], [0.0, 8.01, 19.75], [2.67, 5.34, 19.75], [2.67, 2.67, 19.75], [0.0, 2.67, 19.75], [-2.67, 5.34, 19.75], [-2.67, 2.67, 19.75], [1.4, 3.95, 21.03], [-1.4, 6.74, 21.03], [-3.95, 3.95, 21.03], [3.95, 6.74, 21.03], [2.67, 2.67, 22.42], [-2.67, 2.67, 22.42], [3.95, 3.95, 23.82], [1.4, 1.4, 23.82], [-1.4, 3.95, 23.82], [1.4, 6.74, 23.82], [0.0, 8.01, 25.09], [2.67, 5.34, 25.09], [2.67, 2.67, 25.09], [0.0, 2.67, 25.09], [-2.67, 5.34, 25.09], [-2.67, 2.67, 25.09], [1.4, 3.95, 26.37], [-1.4, 6.74, 26.37], [-3.95, 3.95, 26.37], [3.95, 6.74, 26.37], [2.69, 2.7, 27.76], [2.64, 7.98, 27.76], [3.93, 3.96, 29.21], [1.39, 1.41, 29.11], [-1.4, 3.93, 29.11], [1.39, 6.7, 29.19], [-0.02, 7.98, 30.42], [2.65, 5.33, 30.53], [2.64, 2.65, 30.45], [-0.0, 2.68, 30.38], [-2.67, 5.34, 30.33], [-2.67, 2.67, 30.42], [1.33, 3.89, 31.78], [-1.44, 6.67, 31.74], [-3.95, 3.99, 31.7], [-1.34, 1.42, 31.73], [-2.7, 5.32, 33.35], [-2.36, 8.32, 43.8], [0.06, 8.06, 43.66], [-0.09, 10.59, 43.74], [2.88, 5.54, 41.28], [-5.29, 5.39, 41.36], [-2.76, 5.25, 41.36], [-5.19, 5.49, 38.92], [-2.67, 5.34, 38.92], [-2.83, 7.86, 38.91], [0.13, 2.8, 36.46], [2.6, 2.62, 36.51], [-0.19, 7.83, 36.51], [-2.52, 8.17, 33.96], [2.68, 5.34, 34.27], [5.07, 5.08, 33.76], [0.32, 5.64, 43.8], [2.73, 5.39, 43.66], [2.58, 7.92, 43.74], [0.21, 8.21, 41.28], [-2.62, 2.72, 41.36], [-0.09, 2.58, 41.36], [-2.52, 2.81, 38.92], [0.0, 2.67, 38.92], [-0.15, 5.19, 38.91], [-2.54, 5.47, 36.37], [-0.04, 5.28, 36.49], [2.49, 5.16, 36.52], [0.19, 5.52, 33.94], [-0.01, 8.0, 34.25], [2.44, 7.78, 33.83]], "largest_force_eV_per_A": 0.056}, "notes_on_the_results": {"known_limit": "No atom of Cu₃VS₄ moved so far in the joined cell, so that slab may have rearranged differently there, or not at all. Against measurements of liquid metals on crystals with a gap, this method's works of separation did worse than predicting no change. They are those of ideal, clean faces, and can be many times the measured ones, above all on diamond, SiC and nitrides.", "warnings": ["Cu₃VS₄'s bare levels, and so the dipole, are those of its partly filled plane, and may be far from a real surface's. So may the line-up, where the crystals hardly bond.", "The joined cell has rearranged, moving an atom of Cu in Cu₃VS₄ by 2.7 Å, and another search could end elsewhere.", "Alone, the slab of Cu₃VS₄ has rearranged, moving an atom of Cu by 3.8 Å, much as in the joined cell. Its bare levels are that slab's, and the work is measured against it."]}, "run_times": ["structure search with the learned potential PET-MAD and D3 (110 atoms): 221 s on 16 vCPUs (AMD EPYC).", "r²SCAN+rVV10 potentials and edges of a bulk crystal in our DFT code (8 atoms): 8 s on 16 vCPUs (AMD EPYC).", "HSE06 band edges of a bulk crystal in our DFT code (8 atoms): 13 s on 16 vCPUs (AMD EPYC).", "r²SCAN+rVV10 relaxation of a slab in our DFT code, 2 runs (80 to 110 atoms): 56 to 301 s each on 16 vCPUs (AMD EPYC).", "r²SCAN+rVV10 single point of a slab in our DFT code, 2 runs (80 to 110 atoms): 83 to 872 s each on 16 vCPUs (AMD EPYC, Intel Xeon).", "r²SCAN+rVV10 relaxation of a slab in our DFT code (30 atoms): 77 s on 16 vCPUs (AMD EPYC).", "r²SCAN+rVV10 single point of a slab in our DFT code (30 atoms): 35 s on 16 vCPUs (AMD EPYC)."]}